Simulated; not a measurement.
{"title": "Ordered monolayers of R–COOH (R = butyl) on bare anatase TiO₂(101)", "method": "Plane-wave PAW DFT in VASP 6.6.1, at 0 K with no vibrations. rev-vdW-DF2 relaxed the structures, and r²SCAN+rVV10, optB88-vdW and BEEF-vdW are single points on those. The three vdW-DFs use VASP's recommended PAW datasets at 500 eV, and r²SCAN+rVV10 harder ones at 600 eV. The single points have real-space projectors, a dipole correction and on a metal a finer mesh of k-points than the relaxations. Smearing is Gaussian, of 0.15 eV on a metal and otherwise 0.03, and energies are extrapolated to none. At each density, rigid molecules with extended chains were packed from random starts, the learned potential PET-MAD-S with D3 relaxed and varied the best of those, and DFT relaxed the lowest few. The free molecule is the lowest of up to four conformers, with its chain extended. A second search on the potential began from the lowest arrangements of the heads and their protons that it had found with ethyl tails.", "known_errors": "This kind of calculation missed our marks against measured monolayers, each of which was compared at its measured density, or else at the one with the lowest energy per molecule. For 33 layers the change of work function was off by 0.5 to 0.6 eV (69 to 87%, by the functional), mostly too negative, which is about as poor as guessing one value. Only 8 of those were measured from a clean face, and there rev-vdW-DF2 was off by 0.4 eV (56%). The tilts of 22 were off by 23° (109%), mostly too large. The thicknesses of 13 were off by 18%, and the densities of 18 by 19%, both mostly too small. The energies are unchecked. A second, harder search of 55 random layers found a packing over 0.1 eV lower for 3 of them, by up to 0.3 eV (16%). It moved their changes of work function, which depend strongly on the packing, by about 0.14 eV (12%) on average, and by up to 1.6 eV. Finer k-points moved 16 layers' energies by at most 0.02 eV (0.3% on average). The layer is a perfect crystal with at most three molecules in its cell, on a flat face. So small a cell can space the heads unevenly, which overstates a layer's crowding. A real layer has disordered chains, domains and pinholes, and may rebuild the face, as thiolates do on Cu, Ag and Au by binding adatoms. The search started from the stated form of the head, with acidic protons free to move, so another form may be lower. No barrier to forming the layer, or to its falling apart, was calculated. The energies leave out the entropy that a gas loses on binding, and any solvent, so they don't by themselves say which density forms. ", "face": {"name": "bare anatase TiO₂(101)", "made": "The slab was cut from the bulk crystal, with 4 corrugated layers, of which the lowest is held. Its back is bare and relaxed. It keeps the lattice constants of r²SCAN+rVV10, and was relaxed again in each layer's own cell."}, "molecule": {"formula": "C₅H₁₀O₂", "smiles": "OC(=O)CCCC", "R": "butyl"}, "equation": "R–COOH → RCOO* + H*", "notation": "* marks what is on the face, and a negative energy is downhill from the clean face and the gas. The H* is on one of the face's anions. A tilt is from the face's normal, and the thickness runs from the clean face's highest atom to each molecule's highest, both other than H, and is averaged over the cell's molecules. The change of work function is that of the vacuum level over the face, against that under the slab. It leaves out band bending.", "layers": [{"molecules_per_nm²": 5.17, "area_per_molecule_Å²": 19.3, "molecules_in_the_cell": 2, "k_points": "3×3", "energy_of_the_equation_per_molecule_eV": {"rev-vdW-DF2": -1.48, "r²SCAN+rVV10": -1.63, "optB88-vdW": -1.73, "BEEF-vdW": -1.1}, "energy_per_area_in_rev-vdW-DF2_eV_per_nm²": -7.7, "change_of_work_function_eV": {"rev-vdW-DF2": -1.55, "r²SCAN+rVV10": -1.56, "optB88-vdW": -1.55, "BEEF-vdW": -1.48}, "tilt_of_each_tail_degrees": [17, 17], "thickness_Å": 7.1, "gauche_bonds_within_the_cell's_tails": 0, "each_molecule's_bonds_to_the_face_Å": ["O–Ti 2.14", "O–Ti 1.99"], "packings_relaxed_with_the_potential": 445, "DFT's_other_packings_above_it_eV_per_molecule": [0.01, 0.16], "notes_on_the_results": {"doubts": ["Protons moved as it relaxed. In each cell the molecules have given 1 to the face, where by the equation they give 2. The values are of the relaxed structure."]}}, {"molecules_per_nm²": 3.45, "area_per_molecule_Å²": 29.0, "molecules_in_the_cell": 2, "k_points": "2×2", "energy_of_the_equation_per_molecule_eV": {"rev-vdW-DF2": -1.55, "r²SCAN+rVV10": -1.73, "optB88-vdW": -1.81, "BEEF-vdW": -1.08}, "energy_per_area_in_rev-vdW-DF2_eV_per_nm²": -5.3, "change_of_work_function_eV": {"rev-vdW-DF2": -1.27, "r²SCAN+rVV10": -1.26, "optB88-vdW": -1.27, "BEEF-vdW": -1.2}, "tilt_of_each_tail_degrees": [71, 85], "thickness_Å": 4.3, "gauche_bonds_within_the_cell's_tails": 0, "each_molecule's_bonds_to_the_face_Å": ["O–Ti 2.04", "O–Ti 2.04, O–Ti 2.04"], "packings_relaxed_with_the_potential": 457, "DFT's_other_packings_above_it_eV_per_molecule": [0.01, 0.08, 0.13]}, {"molecules_per_nm²": 2.58, "area_per_molecule_Å²": 38.7, "molecules_in_the_cell": 1, "k_points": "3×3", "energy_of_the_equation_per_molecule_eV": {"rev-vdW-DF2": -1.57, "r²SCAN+rVV10": -1.78, "optB88-vdW": -1.84, "BEEF-vdW": -1.13}, "energy_per_area_in_rev-vdW-DF2_eV_per_nm²": -4.0, "change_of_work_function_eV": {"rev-vdW-DF2": -1.31, "r²SCAN+rVV10": -1.3, "optB88-vdW": -1.3, "BEEF-vdW": -1.23}, "tilt_of_each_tail_degrees": [87], "thickness_Å": 3.6, "gauche_bonds_within_the_cell's_tails": 0, "each_molecule's_bonds_to_the_face_Å": ["O–Ti 2.06, O–Ti 2.10"], "packings_relaxed_with_the_potential": 216, "DFT's_other_packings_above_it_eV_per_molecule": [0.0, 0.1]}], "between_the_densities": {"molecules_per_nm²_with_the_lowest_energy_per_molecule": {"rev-vdW-DF2": 2.58, "r²SCAN+rVV10": 2.58, "optB88-vdW": 2.58, "BEEF-vdW": 2.58}, "one_density_is_within_0.05_eV_of_the_lowest_in_every_method": true, "energy_of_each_added_molecule_eV": {"from 2.58 to 3.45 per nm²": {"rev-vdW-DF2": -1.5, "r²SCAN+rVV10": -1.6, "optB88-vdW": -1.7, "BEEF-vdW": -0.9}, "from 3.45 to 5.17 per nm²": {"rev-vdW-DF2": -1.4, "r²SCAN+rVV10": -1.4, "optB88-vdW": -1.6, "BEEF-vdW": -1.1}}, "note": "An added molecule's energy is a small difference between two layers, which magnifies their errors several times."}, "structure_of_one_layer": {"molecules_per_nm²": 5.17, "cell_Å": [[1.888, 5.124, 0.0], [-7.55, 0.0, 0.0], [0.0, 0.0, 42.0]], "atoms_Å": ["O -3.78 1.53 1.00 held", "Ti -3.78 3.12 1.88 held", "O -5.66 3.63 1.66 held", "O -3.78 5.08 2.40 held", "Ti -3.78 0.34 2.41 held", "O -3.78 2.17 3.38 held", "O -5.66 5.04 4.48", "Ti -0.00 1.66 5.33", "O -5.66 2.07 5.39", "O -0.00 3.57 5.98", "Ti -5.66 3.94 6.06", "O -0.01 0.63 6.89", "O -5.67 3.55 8.03", "Ti -0.01 0.22 8.84", "O -5.67 0.62 8.92", "O -0.01 2.10 9.54", "Ti -5.67 2.49 9.62", "O -5.66 4.29 10.41", "O -5.68 2.09 11.56", "Ti -5.65 3.93 12.41", "O -0.00 4.35 12.43", "O -0.00 0.66 13.16", "Ti -5.70 1.11 13.15", "O -5.65 2.84 13.93", "O -0.00 1.53 1.00 held", "Ti -0.00 3.12 1.88 held", "O -1.89 3.63 1.66 held", "O -0.00 5.08 2.40 held", "Ti -0.00 0.34 2.41 held", "O -0.00 2.17 3.38 held", "O -1.89 5.03 4.48", "Ti -3.78 1.65 5.32", "O -1.89 2.07 5.39", "O -3.78 3.57 5.98", "Ti -1.89 3.94 6.07", "O -3.77 0.63 6.89", "O -1.90 3.55 8.04", "Ti -3.78 0.23 8.82", "O -1.90 0.62 8.93", "O -3.78 2.10 9.54", "Ti -1.90 2.48 9.66", "O -1.89 4.31 10.42", "O -1.90 2.12 11.62", "Ti -1.89 3.96 12.34", "O -3.78 4.32 12.43", "O -3.79 0.67 13.13", "Ti -1.92 1.05 13.22", "O -1.86 2.88 13.96", "O -3.70 5.51 15.16", "C -3.15 6.06 16.16", "O -2.86 7.34 16.19", "C -2.79 5.25 17.36", "C -2.41 6.06 18.60", "C -2.05 5.18 19.80", "C -1.73 6.01 21.04", "H -1.97 4.58 17.04", "H -3.63 4.56 17.56", "H -1.56 6.73 18.36", "H -3.25 6.73 18.87", "H -2.88 4.49 20.01", "H -1.18 4.54 19.54", "H -1.45 5.38 21.90", "H -0.91 6.72 20.85", "H -2.61 6.61 21.35", "O -1.12 2.24 16.34", "C -1.33 1.01 16.19", "O -1.89 0.50 15.13", "C -0.93 -0.01 17.24", "C -0.54 0.56 18.59", "C -0.17 -0.53 19.60", "C 0.14 0.02 20.99", "H -0.09 -0.57 16.79", "H -1.73 -0.76 17.32", "H 0.30 1.27 18.47", "H -1.38 1.17 18.99", "H -1.00 -1.27 19.67", "H 0.69 -1.10 19.21", "H 0.49 -0.77 21.67", "H 0.93 0.79 20.94", "H -0.74 0.49 21.44", "H -1.55 2.89 14.94", "H -5.06 2.64 15.29"]}, "run_times": ["rev-vdW-DF2 relaxation of a molecule in VASP, with the learned potential PET-MAD-S choosing the steps, 2 runs (17 atoms): 191 to 204 s each on 32 vCPUs (AMD EPYC).", "single points of a molecule in VASP, in rev-vdW-DF2, optB88-vdW, BEEF-vdW (17 atoms): 233 s on 32 vCPUs (AMD EPYC).", "single points of a molecule in VASP, in r²SCAN+rVV10 (17 atoms): 247 s on 32 vCPUs (Intel Xeon).", "search over packings with the learned potential PET-MAD-S and D3, 12 runs (70 to 106 atoms): 581 to 1,728 s each on 32 vCPUs (AMD EPYC, Intel Xeon).", "rev-vdW-DF2 relaxation in VASP, with the learned potential PET-MAD-S choosing the steps, 13 runs (65 to 106 atoms): 449 to 1,159 s each on 32 vCPUs (AMD EPYC, Intel Xeon).", "rev-vdW-DF2 relaxation in VASP, with the learned potential PET-MAD-S choosing the steps, 3 runs (48 atoms): 874 to 1,567 s each on 16 vCPUs (AMD EPYC).", "single points in VASP, in rev-vdW-DF2, optB88-vdW, BEEF-vdW, 4 runs (65 to 106 atoms): 542 to 825 s each on 32 vCPUs (AMD EPYC).", "single points in VASP, in r²SCAN+rVV10, 5 runs (48 to 106 atoms): 958 to 1,973 s each on 32 vCPUs (AMD EPYC, Intel Xeon).", "single points in VASP, in rev-vdW-DF2, with spin, 3 runs (65 to 106 atoms): 631 to 856 s each on 32 vCPUs (AMD EPYC, Intel Xeon).", "single points in VASP, in rev-vdW-DF2, optB88-vdW, BEEF-vdW (48 atoms): 665 s on 16 vCPUs (Intel Xeon).", "search over packings with the learned potential PET-MAD-S and D3, 6 runs (59 to 65 atoms): 293 to 604 s each on 16 vCPUs (AMD EPYC, Intel Xeon)."]}